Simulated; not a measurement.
{"material": "Pm-3m MgAg(110) on R3c BaB₂O₄(11-20)", "family": "metals on semiconductors and insulators", "design": {"substrate": "BaB2O4", "film": "MgAg", "fit": 1}, "method": "One abrupt interface between two stoichiometric slabs in vacuum, at 0 K, with the film strained to the substrate. Indices are on the axes of each space group's standard setting. Each crystal was relaxed beforehand in r²SCAN+rVV10 in VASP. The learned potential PET-MAD ranked its faces and endings, and with D3 chose the arrangement, and but for magnetic metals and some other magnets set the film's thinning and inner displacements and each slab's far face, which DFT holds as they are. r²SCAN+rVV10 in our DFT code (PAW, 480 eV, dipole correction) relaxed up to 6 Å on each side of the interface, and the same atoms of each slab alone, for up to three pairs of endings. The values are those of the pair with the highest work of separation less the cost of its two cuts, which is the potential's less what the bare slabs gain in DFT. Band edges are those of the unstrained bulk crystals in HSE06, plus any spin–orbit shift from r²SCAN in VASP, lined up by the atoms' potentials in each slab's middle, and followed to the interface along any field there.", "check_against_measurements": {"summary": "The barriers were compared with published measurements on 249 pairs, whatever face was measured and with a pair's two barriers related by its measured gap, and were 0.45 eV off for electrons and 0.53 for holes (root mean square), with the largest misses on wide gaps. Their differences between two substrates under one metal beat predicting none, though for electrons only narrowly without the gaps of over 5 eV, but those between two metals on one substrate didn't: they were 0.44 eV off against 0.38, though 70% of those measured at 0.2 eV or more had the right sign. The works were compared with those of 62 pairs, mostly from liquid drops on ceramics or glass and then raised by 28% (the median by which the solid metals' calculated surface energies exceed their liquids' measured surface tensions), and were 0.76 J/m² too high on average, most of all on nitrides, SiC and diamond, and their differences were worse than predicting none (1.04 against 0.54 J/m²). The dipole is unchecked. Where two metals' barriers were calculated to differ by 0.65 eV or more, the measured difference was typically a third of that, so a ranking of metals is the calculation's, and may not hold in real contacts. The 25 electron barriers that were calculated at 0.6 eV or less, with 1.5 eV or more for holes, were 0.5 eV too low on average. About a fifth of the library was added after this comparison: most of its magnets, ordered alloys and semimetals, every crystal of over 24 atoms, and those with Pr, Nd or a noble gas. Eleven electron barriers with those metals, seven of them Cr's, were then 0.77 eV off, or 0.43 without Cr on BN, which was 2.2 eV too low. Three more were stopped unfinished.", "properties": {"electron barrier": {"bar": "missed, with an error in a change of substrate of 0.63 eV, against a bar of 0.40 and 1.31 for predicting no change", "least_change_taken_as_resolved": "0.65 eV"}, "hole barrier": {"bar": "missed, with an error in a change of substrate of 0.80 eV, against a bar of 0.40 and 1.71 for predicting no change", "least_change_taken_as_resolved": "0.8 eV"}}, "failed": {"a barrier's change between two metals on one substrate": "an error of 0.44 eV, against a bar of 0.40 and 0.38 for predicting no change", "work of separation": "an error in a change of 1.04 J/m², against a bar of 0.45 and 0.54 for predicting no change"}}, "known_limit": "Against measurements of liquid metals on crystals with a gap, this method's works of separation did worse than predicting no change. They are those of ideal, clean faces, and can be many times the measured ones, above all on diamond, SiC and nitrides.", "warnings": ["Only those faces of BaB₂O₄ that have small cells were tried, so it may have one of lower energy.", "Nothing tests how far the two crystals would react in time, or whether this interface could be grown. Other faces, endings or oxygen contents can give very different values."], "substrate": {"formula": "BaB2O4", "space_group": "R3c", "lattice_lengths_A": [12.534, 12.534, 12.445], "face": "(11-20)", "cells_in_the_ending": 1, "outer_planes_before_relaxing": "O₂, Ba₂O at 0.5 Å, BaO at 0.9 Å, B₂O₂ at 1.3 Å", "on_the_relaxed_bare_face": "each element's outermost atom lies at a depth of 0.0 Å for O, 0.4 Å for Ba and 1.2 Å for B", "hse06_gap_eV": 6.72, "r2scan_rvv10_gap_without_spin_orbit_coupling_eV": 5.47, "spin_orbit_coupling_included": true, "bare_ionisation_energy_eV": 6.59, "bare_electron_affinity_eV": -0.13}, "film": {"formula": "MgAg", "space_group": "Pm-3m", "lattice_lengths_A": [3.286, 3.286, 3.286], "face": "(110)", "cells_in_the_ending": 1, "outer_planes_before_relaxing": "MgAg, MgAg at 2.3 Å", "on_the_relaxed_bare_face": "each element's outermost atom lies at a depth of 0.0 Å for Mg and 0.3 Å for Ag", "note": "The lattice lengths are the unstrained crystal's, and the bare levels the strained film's.", "bare_work_function_eV": 4.12}, "fit": "12 cells of MgAg(110) on 2 of BaB₂O₄(11-20), with [1-13] along [1-102], in 180.1 Å² and 372 atoms; the film is strained by +1.2% and −2.8% in the plane and +0.1% along its normal", "values": {"electron_barrier_eV": 1.73, "hole_barrier_eV": 4.99, "work_of_separation_J_per_m2": 0.7, "shortest_distance_across_A": 2.0, "interface_dipole_eV": 2.52}, "standard_errors": {}, "definitions": {"electron_barrier_eV": "The substrate's conduction edge less the Fermi level.", "hole_barrier_eV": "The Fermi level less the substrate's valence edge.", "work_of_separation_J_per_m2": "The energy to part the interface into two relaxed slabs, with the film still strained.", "shortest_distance_across_A": "The shortest distance between an atom of the substrate and one of the film.", "interface_dipole_eV": "How far joining raises the film's levels against the substrate's, from where a common vacuum level puts them."}, "search": ["the learned potential PET-MAD, with D3's dispersion, relaxed 32 placings, and has a work of separation of 0.91 J/m² for this one", "BaB₂O₄ ends, before relaxing and in one cell of its face, in O₂, Ba₂O at 0.5 Å, BaO at 0.9 Å, B₂O₂ at 1.3 Å", "MgAg ends, before relaxing and in one cell of its face, in MgAg, MgAg at 2.3 Å"], "other_endings": [], "bonding": "shortest distance across 2.00 Å (Mg–O, the film's atom first); contacts within 1.17 times their covalent radii and 0.7 Å of both atoms' shortest: Mg–O 3.9 per nm² at 2.00–2.18 Å, Ag–Ba 4.4 per nm² at 3.25–4.07 Å, Mg–Ba 2.2 per nm² at 3.27–3.64 Å", "structure": {"cell_A": [[-2.151, 10.797, 0.0], [-16.682, 0.0, 0.0], [0.0, 0.0, 43.2]], "symbols": "O O Ba Ba O O Ba B B O O B O O B O B O O B O O B O O B O B O O B O O B B Ba O O Ba Ba O O O O Ba Ba O O Ba B B O O B O O B O B O O B O O B O O B O B O O B O O B B Ba O O Ba Ba O O O O Ba Ba O O Ba B B O O B O O B O B O O B O O B O O B O B O O B O O B B Ba O O Ba Ba O O O O Ba Ba O O Ba B B O O B O O B O B O O B O O B O O B O B O O B O O B B Ba O O Ba Ba O O O O Ba Ba O O Ba B B O O B O O B O B O O B O O B O O B O B O O B O O B B Ba O O Ba Ba O O O O Ba Ba O O Ba B B O O B O O B O B O O B O O B O O B O B O O B O O B B Ba O O Ba Ba O O Mg Ag Mg Ag Mg Ag Mg Ag Mg Ag Mg Ag Mg Ag Mg Ag Mg Ag Mg Ag Mg Ag Mg Ag Mg Ag Mg Ag Mg Ag Mg Ag Mg Ag Mg Ag Mg Ag Mg Ag Mg Ag Mg Ag Mg Ag Mg Ag Mg Ag Mg Ag Mg Ag Mg Ag Mg Ag Mg Ag Mg Ag Mg Ag Mg Ag Mg Ag Mg Ag Mg Ag Mg Ag Mg Ag Mg Ag Mg Ag Mg Ag Mg Ag Mg Ag Mg Ag Mg Ag Mg Ag Mg Ag Mg Ag Mg Ag Mg Ag Mg Ag Mg Ag Mg Ag Mg Ag Mg Ag Mg Ag Mg Ag Mg Ag Mg Ag Mg Ag", "substrate_atoms": 252, "positions_from_the_learned_potential_A": [[-2.76, 8.43, 6.94], [-8.96, 10.65, 7.33], [-8.98, 7.1, 7.37], [-1.84, 3.11, 7.67], [-2.82, 5.43, 7.64], [-4.26, 2.24, 8.01], [-6.49, 10.38, 7.98], [-2.95, 8.79, 8.16], [-7.21, 0.35, 8.46], [-6.29, 3.55, 8.19], [-4.93, 6.45, 8.25], [-3.7, 5.87, 8.53], [-8.34, 1.17, 8.69], [-8.29, 4.83, 8.49], [-5.16, 2.92, 8.71], [-4.02, 9.53, 8.69], [-7.18, 4.28, 8.97], [-6.8, 7.83, 8.9], [-2.01, 8.36, 9.18], [-5.7, 7.14, 9.19], [-6.41, 0.09, 9.63], [-3.39, 5.73, 9.91], [-17.0, 1.73, 9.95], [-5.01, 3.0, 10.11], [-1.38, 2.5, 10.11], [-4.2, 9.82, 10.05], [-6.92, 4.38, 10.36], [-2.09, 8.66, 10.53], [-5.33, 10.38, 10.45], [-5.23, 7.09, 10.54], [-6.62, 0.65, 10.88], [-7.78, 1.45, 10.99], [-3.17, 9.48, 10.92], [-4.09, 6.38, 10.95], [-5.89, 3.67, 10.98], [-17.73, 5.35, 11.33], [-9.59, 8.18, 11.43], [-5.85, 0.45, 11.93], [-7.06, 8.72, 11.83], [-3.37, 1.82, 11.88], [-3.63, 6.33, 12.19], [-5.72, 3.58, 12.3], [-1.54, 3.58, 13.16], [-7.8, 6.33, 13.26], [-7.55, 1.94, 13.58], [-2.92, 8.84, 13.63], [-1.83, 0.51, 13.75], [-5.41, 8.19, 14.08], [-5.27, 5.41, 14.11], [-1.73, 3.79, 14.45], [-8.25, 6.5, 14.5], [-7.36, 9.45, 14.5], [-3.81, 1.53, 14.56], [-2.58, 0.86, 14.77], [-9.45, 7.15, 14.82], [-9.47, 10.52, 14.94], [-6.22, 8.76, 14.95], [-2.83, 4.46, 14.98], [-8.34, 9.97, 15.36], [-5.73, 2.75, 15.37], [-0.79, 3.3, 15.38], [-4.64, 2.04, 15.58], [-7.49, 6.03, 15.6], [-2.25, 0.64, 16.12], [-1.54, 7.43, 16.14], [-6.04, 8.69, 16.34], [-2.63, 8.14, 16.35], [-3.09, 4.58, 16.36], [-8.08, 9.86, 16.74], [-0.97, 3.36, 16.77], [-4.22, 5.12, 16.78], [-4.2, 1.76, 16.9], [-7.83, 6.26, 16.95], [-9.06, 6.93, 17.16], [-2.11, 4.05, 17.22], [-3.0, 1.1, 17.22], [-6.97, 9.19, 17.27], [-0.03, 0.01, 17.61], [-8.5, 2.79, 17.64], [-7.07, 5.91, 17.97], [-6.01, 3.44, 18.09], [-4.46, 7.33, 18.14], [-2.56, 0.93, 18.46], [-6.79, 8.98, 18.56], [-2.62, 8.98, 19.42], [-6.73, 0.93, 19.53], [-8.65, 7.37, 19.74], [-1.89, 3.35, 19.76], [-2.78, 5.87, 19.92], [-4.43, 2.84, 20.4], [-4.22, 0.02, 20.26], [-2.83, 9.12, 20.72], [-7.15, 1.09, 20.77], [-6.28, 4.27, 20.83], [-4.71, 6.98, 20.72], [-3.59, 6.15, 20.91], [-8.24, 1.92, 21.09], [-8.43, 5.24, 21.26], [-5.26, 3.4, 21.25], [-3.88, 9.88, 21.23], [-7.31, 4.68, 21.68], [-6.68, 8.09, 21.48], [-2.02, 8.48, 21.73], [-5.63, 7.32, 21.69], [-6.52, 0.5, 21.91], [-3.43, 5.68, 22.22], [-0.51, 2.06, 22.33], [-5.22, 3.16, 22.63], [-1.68, 2.64, 22.54], [-4.24, 9.9, 22.58], [-7.12, 4.48, 23.07], [-2.32, 8.5, 23.11], [-5.37, 10.49, 22.92], [-5.36, 6.84, 23.0], [-6.94, 0.71, 23.24], [-8.06, 1.51, 23.44], [-3.42, 9.25, 23.5], [-4.25, 6.06, 23.31], [-6.05, 3.77, 23.6], [-1.3, 5.08, 23.61], [-9.52, 8.03, 23.8], [-6.27, 0.2, 24.28], [-7.07, 8.76, 23.94], [-3.63, 1.83, 24.15], [-3.91, 5.65, 24.51], [-5.74, 3.65, 24.87], [-11.1, 8.43, 6.94], [-17.3, 10.65, 7.33], [-17.32, 7.1, 7.37], [-10.18, 3.11, 7.67], [-11.16, 5.43, 7.64], [-12.6, 2.24, 8.01], [-14.83, 10.38, 7.98], [-11.29, 8.79, 8.16], [-15.55, 0.35, 8.46], [-14.63, 3.55, 8.19], [-13.28, 6.45, 8.25], [-12.04, 5.87, 8.53], [-16.68, 1.17, 8.69], [-16.64, 4.83, 8.49], [-13.5, 2.92, 8.71], [-12.37, 9.53, 8.69], [-15.52, 4.28, 8.97], [-15.14, 7.83, 8.9], [-10.35, 8.36, 9.18], [-14.04, 7.14, 9.19], [-14.75, 0.09, 9.63], [-11.73, 5.73, 9.91], [-8.65, 1.73, 9.95], [-13.35, 3.0, 10.11], [-9.72, 2.5, 10.11], [-12.55, 9.82, 10.05], [-15.27, 4.38, 10.36], [-10.43, 8.66, 10.53], [-13.68, 10.38, 10.45], [-13.58, 7.09, 10.54], [-14.97, 0.65, 10.88], [-16.12, 1.45, 10.99], [-11.51, 9.48, 10.92], [-12.43, 6.38, 10.95], [-14.23, 3.67, 10.98], [-9.39, 5.35, 11.33], [-17.93, 8.18, 11.43], [-14.19, 0.45, 11.93], [-15.4, 8.72, 11.83], [-11.71, 1.82, 11.88], [-11.98, 6.33, 12.19], [-14.06, 3.58, 12.3], [-9.89, 3.58, 13.16], [-16.15, 6.33, 13.26], [-15.89, 1.94, 13.58], [-11.26, 8.84, 13.63], [-10.17, 0.51, 13.75], [-13.75, 8.19, 14.08], [-13.61, 5.41, 14.11], [-10.07, 3.79, 14.45], [-16.59, 6.5, 14.5], [-15.7, 9.45, 14.5], [-12.16, 1.53, 14.56], [-10.93, 0.86, 14.77], [-17.79, 7.15, 14.82], [-17.81, 10.52, 14.94], [-14.56, 8.76, 14.95], [-11.17, 4.46, 14.98], [-16.68, 9.97, 15.36], [-14.07, 2.75, 15.37], [-9.14, 3.3, 15.38], [-12.98, 2.04, 15.58], [-15.83, 6.03, 15.6], [-10.59, 0.64, 16.12], [-9.88, 7.43, 16.14], [-14.38, 8.69, 16.34], [-10.97, 8.14, 16.35], [-11.43, 4.58, 16.36], [-16.42, 9.86, 16.74], [-9.31, 3.36, 16.77], [-12.56, 5.12, 16.78], [-12.54, 1.76, 16.9], [-16.17, 6.26, 16.95], [-17.4, 6.93, 17.16], [-10.46, 4.05, 17.22], [-11.34, 1.1, 17.22], [-15.31, 9.19, 17.27], [-8.37, 0.01, 17.61], [-16.84, 2.79, 17.64], [-15.41, 5.91, 17.97], [-14.35, 3.44, 18.09], [-12.8, 7.33, 18.14], [-10.9, 0.93, 18.46], [-15.13, 8.98, 18.56], [-10.96, 8.98, 19.42], [-15.07, 0.93, 19.53], [-17.02, 7.29, 19.73], [-10.19, 3.45, 19.85], [-11.39, 5.81, 20.15], [-12.47, 2.67, 21.19], [-14.68, 10.8, 20.28], [-11.15, 9.13, 20.72], [-15.54, 1.09, 20.75], [-14.51, 3.93, 21.01], [-13.39, 6.89, 20.82], [-12.18, 6.21, 21.11], [-16.78, 1.68, 21.04], [-16.68, 4.97, 21.06], [-13.45, 3.36, 21.73], [-12.27, 9.76, 21.27], [-15.55, 4.62, 21.62], [-15.26, 8.22, 21.5], [-10.24, 8.59, 21.63], [-14.18, 7.51, 21.78], [-14.8, 0.67, 21.92], [-11.91, 6.05, 22.49], [-8.7, 2.16, 22.4], [-13.52, 3.52, 23.15], [-9.73, 2.97, 22.6], [-12.49, 9.84, 22.65], [-15.4, 4.89, 23.01], [-10.4, 8.65, 23.03], [-13.63, 10.4, 23.05], [-13.78, 7.37, 23.13], [-15.1, 1.17, 23.21], [-16.29, 1.87, 23.37], [-11.51, 9.34, 23.5], [-12.66, 6.65, 23.52], [-14.58, 4.11, 23.82], [-9.58, 5.46, 23.72], [-1.57, 7.84, 24.01], [-14.26, 0.99, 24.23], [-15.81, 9.11, 23.86], [-11.58, 1.9, 23.96], [-12.27, 6.51, 24.78], [-14.86, 3.91, 25.11], [-12.57, 7.56, 36.26], [-11.71, 10.26, 35.98], [-10.75, 8.91, 33.78], [-13.53, 8.91, 33.88], [-12.57, 7.56, 31.52], [-11.72, 10.26, 31.52], [-10.76, 8.92, 29.25], [-13.49, 8.77, 29.16], [-12.69, 7.38, 26.49], [-11.65, 10.2, 26.97], [-18.13, 7.56, 36.26], [-17.27, 10.26, 35.98], [-16.31, 8.91, 33.78], [-2.41, 8.91, 33.88], [-18.13, 7.56, 31.52], [-17.28, 10.26, 31.52], [-16.29, 8.94, 29.32], [-2.4, 8.9, 29.07], [-1.64, 7.64, 26.13], [-17.26, 10.14, 27.07], [-14.49, 10.26, 36.26], [-11.49, 2.17, 35.98], [-10.53, 0.81, 33.78], [-13.31, 0.82, 33.88], [-14.5, 10.26, 31.52], [-11.5, 2.16, 31.52], [-10.53, 0.74, 29.25], [-13.38, 0.9, 29.16], [-14.44, 10.24, 27.05], [-11.63, 2.16, 27.16], [-7.0, 7.56, 36.26], [-6.15, 10.26, 35.98], [-5.19, 8.91, 33.78], [-7.97, 8.91, 33.88], [-7.01, 7.56, 31.52], [-6.16, 10.26, 31.52], [-5.22, 8.88, 29.31], [-8.03, 9.05, 29.18], [-7.07, 7.54, 27.11], [-6.16, 10.26, 27.08], [-3.37, 10.26, 36.26], [-17.05, 2.17, 35.98], [-16.09, 0.81, 33.78], [-2.19, 0.82, 33.88], [-3.38, 10.26, 31.52], [-17.06, 2.16, 31.52], [-16.11, 0.82, 29.19], [-2.16, 0.72, 29.33], [-3.37, 10.4, 26.8], [-0.47, 2.27, 27.01], [-14.27, 2.17, 36.26], [-13.42, 4.87, 35.98], [-12.46, 3.51, 33.78], [-15.24, 3.52, 33.88], [-14.28, 2.16, 31.52], [-13.42, 4.86, 31.52], [-12.43, 3.53, 29.4], [-15.21, 3.44, 29.0], [-14.54, 1.99, 26.0], [-13.21, 4.52, 27.12], [-8.93, 10.26, 36.26], [-5.93, 2.17, 35.98], [-4.97, 0.81, 33.78], [-7.75, 0.82, 33.88], [-8.94, 10.26, 31.52], [-5.94, 2.16, 31.52], [-4.97, 0.87, 29.28], [-7.72, 0.77, 29.05], [-8.92, 10.58, 26.24], [-5.93, 2.31, 27.13], [-3.15, 2.17, 36.26], [-2.29, 4.87, 35.98], [-1.33, 3.51, 33.78], [-4.12, 3.52, 33.88], [-3.16, 2.16, 31.52], [-2.3, 4.86, 31.52], [-1.31, 3.53, 29.32], [-4.2, 3.71, 29.15], [-3.12, 2.16, 27.31], [-2.04, 4.76, 27.0], [-16.2, 4.86, 36.26], [-15.34, 7.56, 35.98], [-14.38, 6.21, 33.78], [-17.16, 6.22, 33.88], [-16.2, 4.86, 31.52], [-15.35, 7.56, 31.52], [-14.41, 6.15, 29.14], [-17.17, 6.26, 29.09], [-15.93, 4.88, 26.62], [-15.57, 7.67, 27.02], [-8.71, 2.17, 36.26], [-7.86, 4.87, 35.98], [-6.9, 3.51, 33.78], [-9.68, 3.52, 33.88], [-8.72, 2.16, 31.52], [-7.86, 4.86, 31.52], [-6.94, 3.5, 29.31], [-9.67, 3.46, 29.31], [-8.83, 2.2, 26.87], [-7.78, 4.86, 27.06], [-5.08, 4.86, 36.26], [-4.22, 7.56, 35.98], [-3.26, 6.21, 33.78], [-6.04, 6.22, 33.88], [-5.08, 4.86, 31.52], [-4.23, 7.56, 31.52], [-3.23, 6.26, 29.09], [-5.98, 6.1, 29.13], [-4.89, 4.98, 26.1], [-4.35, 7.78, 27.0], [-10.64, 4.86, 36.26], [-9.78, 7.56, 35.98], [-8.82, 6.21, 33.78], [-11.6, 6.22, 33.88], [-10.64, 4.86, 31.52], [-9.79, 7.56, 31.52], [-8.83, 6.25, 29.24], [-11.65, 6.3, 29.1], [-10.52, 4.82, 27.08], [-9.8, 7.77, 26.95]], "relaxed_positions_A": [[-2.76, 8.43, 6.94], [-8.96, 10.65, 7.33], [-8.98, 7.1, 7.37], [-1.84, 3.11, 7.67], [-2.82, 5.43, 7.64], [-4.26, 2.24, 8.01], [-6.49, 10.38, 7.98], [-2.95, 8.79, 8.16], [-7.21, 0.35, 8.46], [-6.29, 3.55, 8.19], [-4.93, 6.45, 8.25], [-3.7, 5.87, 8.53], [-8.34, 1.17, 8.69], [-8.29, 4.83, 8.49], [-5.16, 2.92, 8.71], [-4.02, 9.53, 8.69], [-7.18, 4.28, 8.97], [-6.8, 7.83, 8.9], [-2.01, 8.36, 9.18], [-5.7, 7.14, 9.19], [-6.41, 0.09, 9.63], [-3.39, 5.73, 9.91], [-17.0, 1.73, 9.95], [-5.01, 3.0, 10.11], [-1.38, 2.5, 10.11], [-4.2, 9.82, 10.05], [-6.92, 4.38, 10.36], [-2.09, 8.66, 10.53], [-5.33, 10.38, 10.45], [-5.23, 7.09, 10.54], [-6.62, 0.65, 10.88], [-7.78, 1.45, 10.99], [-3.17, 9.48, 10.92], [-4.09, 6.38, 10.95], [-5.89, 3.67, 10.98], [-17.73, 5.35, 11.33], [-9.59, 8.18, 11.43], [-5.85, 0.45, 11.93], [-7.06, 8.72, 11.83], [-3.37, 1.82, 11.88], [-3.63, 6.33, 12.19], [-5.72, 3.58, 12.3], [-1.54, 3.58, 13.16], [-7.8, 6.33, 13.26], [-7.55, 1.94, 13.58], [-2.92, 8.84, 13.63], [-1.83, 0.51, 13.75], [-5.41, 8.19, 14.08], [-5.27, 5.41, 14.11], [-1.73, 3.79, 14.45], [-8.25, 6.5, 14.5], [-7.36, 9.45, 14.5], [-3.81, 1.53, 14.56], [-2.58, 0.86, 14.77], [-9.45, 7.15, 14.82], [-9.47, 10.52, 14.94], [-6.22, 8.76, 14.95], [-2.83, 4.46, 14.98], [-8.34, 9.97, 15.36], [-5.73, 2.75, 15.37], [-0.79, 3.3, 15.38], [-4.64, 2.04, 15.58], [-7.49, 6.03, 15.6], [-2.25, 0.64, 16.12], [-1.54, 7.43, 16.14], [-6.04, 8.69, 16.34], [-2.63, 8.14, 16.35], [-3.09, 4.58, 16.36], [-8.08, 9.86, 16.74], [-0.97, 3.36, 16.77], [-4.22, 5.12, 16.78], [-4.2, 1.76, 16.9], [-7.83, 6.26, 16.95], [-9.06, 6.93, 17.16], [-2.11, 4.05, 17.22], [-3.0, 1.1, 17.22], [-6.97, 9.19, 17.27], [-0.03, 0.01, 17.61], [-8.5, 2.79, 17.64], [-7.07, 5.91, 17.97], [-6.01, 3.44, 18.09], [-4.46, 7.33, 18.14], [-2.56, 0.93, 18.46], [-6.79, 8.98, 18.56], [-2.62, 8.98, 19.42], [-6.73, 0.93, 19.53], [-8.64, 7.35, 19.82], [-1.89, 3.38, 19.86], [-2.81, 5.88, 19.85], [-4.44, 2.85, 20.35], [-4.2, 0.01, 20.35], [-2.82, 9.15, 20.72], [-7.16, 1.08, 20.78], [-6.3, 4.25, 20.8], [-4.71, 6.99, 20.7], [-3.58, 6.16, 20.87], [-8.27, 1.87, 21.1], [-8.46, 5.19, 21.23], [-5.27, 3.39, 21.22], [-3.86, 9.91, 21.24], [-7.34, 4.63, 21.66], [-6.67, 8.1, 21.47], [-1.98, 8.53, 21.65], [-5.63, 7.31, 21.68], [-6.51, 0.49, 21.9], [-3.4, 5.67, 22.16], [-0.52, 2.03, 22.37], [-5.22, 3.12, 22.58], [-1.67, 2.65, 22.56], [-4.19, 9.88, 22.61], [-7.16, 4.41, 23.04], [-2.23, 8.49, 23.04], [-5.33, 10.46, 22.98], [-5.37, 6.78, 22.96], [-6.93, 0.65, 23.25], [-8.08, 1.42, 23.44], [-3.35, 9.2, 23.47], [-4.25, 5.99, 23.25], [-6.07, 3.71, 23.56], [-1.33, 5.15, 23.81], [-9.44, 7.95, 23.72], [-6.25, 0.13, 24.26], [-6.99, 8.68, 24.06], [-3.65, 1.81, 24.23], [-3.95, 5.51, 24.43], [-5.76, 3.55, 24.83], [-11.1, 8.43, 6.94], [-17.3, 10.65, 7.33], [-17.32, 7.1, 7.37], [-10.18, 3.11, 7.67], [-11.16, 5.43, 7.64], [-12.6, 2.24, 8.01], [-14.83, 10.38, 7.98], [-11.29, 8.79, 8.16], [-15.55, 0.35, 8.46], [-14.63, 3.55, 8.19], [-13.28, 6.45, 8.25], [-12.04, 5.87, 8.53], [-16.68, 1.17, 8.69], [-16.64, 4.83, 8.49], [-13.5, 2.92, 8.71], [-12.37, 9.53, 8.69], [-15.52, 4.28, 8.97], [-15.14, 7.83, 8.9], [-10.35, 8.36, 9.18], [-14.04, 7.14, 9.19], [-14.75, 0.09, 9.63], [-11.73, 5.73, 9.91], [-8.65, 1.73, 9.95], [-13.35, 3.0, 10.11], [-9.72, 2.5, 10.11], [-12.55, 9.82, 10.05], [-15.27, 4.38, 10.36], [-10.43, 8.66, 10.53], [-13.68, 10.38, 10.45], [-13.58, 7.09, 10.54], [-14.97, 0.65, 10.88], [-16.12, 1.45, 10.99], [-11.51, 9.48, 10.92], [-12.43, 6.38, 10.95], [-14.23, 3.67, 10.98], [-9.39, 5.35, 11.33], [-17.93, 8.18, 11.43], [-14.19, 0.45, 11.93], [-15.4, 8.72, 11.83], [-11.71, 1.82, 11.88], [-11.98, 6.33, 12.19], [-14.06, 3.58, 12.3], [-9.89, 3.58, 13.16], [-16.15, 6.33, 13.26], [-15.89, 1.94, 13.58], [-11.26, 8.84, 13.63], [-10.17, 0.51, 13.75], [-13.75, 8.19, 14.08], [-13.61, 5.41, 14.11], [-10.07, 3.79, 14.45], [-16.59, 6.5, 14.5], [-15.7, 9.45, 14.5], [-12.16, 1.53, 14.56], [-10.93, 0.86, 14.77], [-17.79, 7.15, 14.82], [-17.81, 10.52, 14.94], [-14.56, 8.76, 14.95], [-11.17, 4.46, 14.98], [-16.68, 9.97, 15.36], [-14.07, 2.75, 15.37], [-9.14, 3.3, 15.38], [-12.98, 2.04, 15.58], [-15.83, 6.03, 15.6], [-10.59, 0.64, 16.12], [-9.88, 7.43, 16.14], [-14.38, 8.69, 16.34], [-10.97, 8.14, 16.35], [-11.43, 4.58, 16.36], [-16.42, 9.86, 16.74], [-9.31, 3.36, 16.77], [-12.56, 5.12, 16.78], [-12.54, 1.76, 16.9], [-16.17, 6.26, 16.95], [-17.4, 6.93, 17.16], [-10.46, 4.05, 17.22], [-11.34, 1.1, 17.22], [-15.31, 9.19, 17.27], [-8.37, 0.01, 17.61], [-16.84, 2.79, 17.64], [-15.41, 5.91, 17.97], [-14.35, 3.44, 18.09], [-12.8, 7.33, 18.14], [-10.9, 0.93, 18.46], [-15.13, 8.98, 18.56], [-10.96, 8.98, 19.42], [-15.07, 0.93, 19.53], [-17.02, 7.31, 19.81], [-10.22, 3.45, 19.94], [-11.41, 5.82, 20.05], [-12.53, 2.7, 21.04], [-14.68, 10.77, 20.4], [-11.12, 9.16, 20.72], [-15.53, 1.1, 20.76], [-14.55, 3.96, 20.97], [-13.37, 6.92, 20.8], [-12.16, 6.22, 21.05], [-16.76, 1.71, 21.06], [-16.72, 5.01, 21.02], [-13.49, 3.36, 21.66], [-12.21, 9.83, 21.28], [-15.61, 4.61, 21.62], [-15.22, 8.24, 21.54], [-10.18, 8.64, 21.6], [-14.16, 7.5, 21.8], [-14.78, 0.68, 21.91], [-11.86, 6.03, 22.41], [-8.73, 2.08, 22.42], [-13.55, 3.46, 23.08], [-9.78, 2.88, 22.61], [-12.44, 9.83, 22.68], [-15.49, 4.78, 23.01], [-10.34, 8.61, 23.01], [-13.58, 10.37, 23.09], [-13.75, 7.29, 23.13], [-15.1, 1.1, 23.22], [-16.32, 1.73, 23.4], [-11.47, 9.26, 23.5], [-12.6, 6.59, 23.49], [-14.62, 4.02, 23.8], [-9.6, 5.4, 23.86], [-1.41, 7.8, 23.82], [-14.25, 0.91, 24.23], [-15.75, 9.0, 24.07], [-11.63, 1.87, 24.06], [-12.16, 6.44, 24.71], [-14.85, 3.8, 25.09], [-12.5, 7.5, 36.5], [-11.65, 10.2, 36.22], [-10.69, 8.85, 34.02], [-13.47, 8.85, 34.12], [-12.51, 7.5, 31.76], [-11.66, 10.2, 31.76], [-10.7, 8.87, 29.51], [-13.43, 8.72, 29.36], [-12.51, 7.3, 26.49], [-11.56, 10.09, 27.19], [-18.06, 7.5, 36.5], [-17.21, 10.2, 36.22], [-16.25, 8.85, 34.02], [-2.35, 8.85, 34.12], [-18.07, 7.5, 31.76], [-17.22, 10.2, 31.76], [-16.24, 8.85, 29.5], [-2.37, 8.88, 29.36], [-1.42, 7.48, 26.96], [-17.21, 10.17, 27.28], [-14.43, 10.2, 36.5], [-11.43, 2.1, 36.22], [-10.47, 0.75, 34.02], [-13.25, 0.76, 34.12], [-14.44, 10.2, 31.76], [-11.43, 2.1, 31.76], [-10.47, 0.71, 29.46], [-13.31, 0.83, 29.36], [-14.35, 10.2, 27.22], [-11.64, 2.14, 27.3], [-6.94, 7.5, 36.5], [-6.09, 10.2, 36.22], [-5.13, 8.85, 34.02], [-7.91, 8.85, 34.12], [-6.95, 7.5, 31.76], [-6.1, 10.2, 31.76], [-5.17, 8.82, 29.5], [-7.97, 8.98, 29.36], [-6.99, 7.47, 27.27], [-6.17, 10.21, 27.24], [-3.31, 10.2, 36.5], [-16.99, 2.1, 36.22], [-16.03, 0.75, 34.02], [-2.12, 0.76, 34.12], [-3.32, 10.2, 31.76], [-16.99, 2.1, 31.76], [-16.04, 0.77, 29.46], [-2.09, 0.65, 29.51], [-3.34, 10.26, 26.96], [-0.37, 2.15, 27.25], [-14.21, 2.1, 36.5], [-13.35, 4.8, 36.22], [-12.39, 3.45, 34.02], [-15.17, 3.45, 34.12], [-14.21, 2.1, 31.76], [-13.36, 4.8, 31.76], [-12.39, 3.47, 29.6], [-15.15, 3.38, 29.15], [-14.56, 1.93, 26.05], [-13.17, 4.56, 27.31], [-8.87, 10.2, 36.5], [-5.86, 2.1, 36.22], [-4.9, 0.75, 34.02], [-7.69, 0.76, 34.12], [-8.88, 10.2, 31.76], [-5.87, 2.1, 31.76], [-4.9, 0.81, 29.5], [-7.67, 0.71, 29.27], [-8.9, 10.57, 26.3], [-5.87, 2.22, 27.32], [-3.09, 2.1, 36.5], [-2.23, 4.8, 36.22], [-1.27, 3.45, 34.02], [-4.05, 3.45, 34.12], [-3.09, 2.1, 31.76], [-2.24, 4.8, 31.76], [-1.26, 3.45, 29.55], [-4.15, 3.64, 29.34], [-3.07, 2.08, 27.44], [-2.06, 4.68, 27.21], [-16.14, 4.8, 36.5], [-15.28, 7.5, 36.22], [-14.32, 6.15, 34.02], [-17.1, 6.15, 34.12], [-16.14, 4.8, 31.76], [-15.29, 7.5, 31.76], [-14.32, 6.08, 29.4], [-17.08, 6.14, 29.34], [-15.88, 4.78, 26.74], [-15.31, 7.54, 27.2], [-8.65, 2.1, 36.5], [-7.79, 4.8, 36.22], [-6.83, 3.45, 34.02], [-9.61, 3.45, 34.12], [-8.65, 2.1, 31.76], [-7.8, 4.8, 31.76], [-6.9, 3.44, 29.51], [-9.63, 3.41, 29.54], [-8.79, 2.14, 27.07], [-7.7, 4.81, 27.2], [-5.01, 4.8, 36.5], [-4.16, 7.5, 36.22], [-3.2, 6.15, 34.02], [-5.98, 6.15, 34.12], [-5.02, 4.8, 31.76], [-4.17, 7.5, 31.76], [-3.16, 6.19, 29.4], [-5.91, 6.04, 29.36], [-4.92, 4.91, 26.09], [-4.24, 7.59, 27.22], [-10.57, 4.8, 36.5], [-9.72, 7.5, 36.22], [-8.76, 6.15, 34.02], [-11.54, 6.15, 34.12], [-10.58, 4.8, 31.76], [-9.73, 7.5, 31.76], [-8.76, 6.18, 29.48], [-11.57, 6.24, 29.32], [-10.44, 4.76, 27.27], [-9.74, 7.71, 27.21]], "largest_force_eV_per_A": 0.069}, "run_times": ["structure search with the learned potential PET-MAD and D3 (372 atoms): 1,425 s on 16 vCPUs (AMD EPYC).", "r²SCAN+rVV10 potentials and edges of a bulk crystal in our DFT code (42 atoms): 18 s on 16 vCPUs (AMD EPYC).", "HSE06 band edges of a bulk crystal in our DFT code (42 atoms): 25 s on 60 vCPUs (AMD EPYC).", "r²SCAN+rVV10 relaxation of a slab in our DFT code (372 atoms): 2,372 s on 60 vCPUs (Intel Xeon).", "r²SCAN+rVV10 single point of a slab in our DFT code (372 atoms): 896 s on 60 vCPUs (Intel Xeon).", "r²SCAN+rVV10 relaxation of a slab in our DFT code, 2 runs (120 to 252 atoms): 49 to 685 s each on 16 vCPUs (Intel Xeon).", "r²SCAN+rVV10 single point of a slab in our DFT code, 2 runs (120 to 252 atoms): 201 to 354 s each on 16 vCPUs (Intel Xeon).", "r²SCAN+rVV10 relaxation of a slab in our DFT code, with no result as it stopped with an error, 2 runs: 889 to 897 s each on 16 vCPUs (Intel Xeon)."]}